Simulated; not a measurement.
{"property": "segregation of a dopant, solute or vacancy to a planar fault", "host": "Cu", "host_structure": "fcc", "fault": "top of the slip by 1/2[1 -1 0] on (1 1 0)", "guest": "Pb on a site of Cu", "series": ["Guests on sites of Cu at the top of the slip by 1/2[1 -1 0] on (1 1 0) in fcc Cu"], "definition": "A segregation energy is that of the cell with the guest at a site, less that with it at the reference, 10.8 Å from the fault's middle. A negative one means that the fault binds the guest. The crystal has slipped by 0.50 of the vector, where its energy is highest, so a negative one lowers the barrier to slip.", "method": "r²SCAN, with plane waves and PAW, in a fixed periodic cell of 136 sites, in which the faults lie 22 Å apart and the guest 8.8 Å from its images. The learned potential PET-MAD, which knows no charge, relaxed 15 starts, with the guest or its neighbours pushed off each site. r²SCAN relaxed every atom, from each ideal site, keeping each start's symmetry, with each atomic plane's centre held sideways. The plane waves faded out smoothly about a cutoff of 450 eV, with Gaussian smearing of 0.2 eV, and energies are taken to zero width. It was relaxed on 4×4×1 k-points, and its energy is on 7×7×2. The DFT code's search for lower electronic states ran on each final structure, on the coarser mesh, and included magnetic ones. PBEsol and RPBE repeated the main sites as single points on r²SCAN's structures, at 360 and 360 eV. The structures were scaled by 0.997 for PBEsol and 1.027 for RPBE, which brings the pure host to that functional's own volume. There is no spin–orbit coupling, and no vibration or temperature. Neighbours are listed out to 3.08 Å, or to 1.22 times the nearest one's distance if that is more.", "known_errors": "These segregation energies haven't been checked against measurements. Wider or longer cells, or denser k-meshes, moved the energies of ten substitutional solutes in nonmagnetic elemental metals by 0.005 eV (5%) on average, and at most by 0.02. Larger cells weren't tried in compounds. A search with three times the starts and no symmetry changed one of 13 cases drawn at random, none of them an interstitial, by over 0.01 eV. That was Ni in TiN, by 0.06, which can leave its site in several directions. A metal's expansion is an estimate, corrected by the finer mesh's stress and a guessed stiffness, and can differ by 0.05 Å from its relaxed structure's.", "segregation_energy_on_the_site_nearest_the_fault's_middle_eV": {"r2SCAN": -0.349, "PBEsol": -0.356, "RPBE": -0.321}, "agreement": "The methods agree on the sign. They span 0.035, or 10% of their mean size.", "sites": [{"height_ang": -0.75, "segregation_energy_eV": {"r2SCAN": -0.349, "PBEsol": -0.356, "RPBE": -0.321}, "r2SCAN": {"without_the_guest": {"neighbours_ang": "2 Cu at 2.328, 1 Cu at 2.465, 4 Cu at 2.476, 2 Cu at 2.528, 2 Cu at 2.932", "bader_charge_e": -0.02}, "neighbours_ang": "2 Cu at 2.498, 4 Cu at 2.651, 2 Cu at 2.689, 1 Cu at 2.700, 2 Cu at 2.946", "move_off_the_site_ang": 0.11, "bader_charge_e": 0.18, "segregation_on_the_coarser_mesh_eV": -0.355}}, {"height_ang": -1.9, "segregation_energy_eV": {"r2SCAN": -0.204, "PBEsol": -0.208, "RPBE": -0.175}, "r2SCAN": {"without_the_guest": {"neighbours_ang": "4 Cu at 2.476, 2 Cu at 2.528, 4 Cu at 2.551, 1 Cu at 2.557, 2 Cu at 2.932", "bader_charge_e": 0.01}, "neighbours_ang": "4 Cu at 2.628, 2 Cu at 2.642, 4 Cu at 2.694, 1 Cu at 2.761, 2 Cu at 2.893", "move_off_the_site_ang": 0.11, "bader_charge_e": 0.14, "segregation_on_the_coarser_mesh_eV": -0.217}}, {"height_ang": -3.21, "segregation_energy_eV": {"r2SCAN": -0.045}, "r2SCAN": {"without_the_guest": {"neighbours_ang": "1 Cu at 2.465, 1 Cu at 2.514, 4 Cu at 2.520, 2 Cu at 2.528, 4 Cu at 2.551", "bader_charge_e": 0.0}, "neighbours_ang": "3 Cu at 2.638, 4 Cu at 2.648, 5 Cu at 2.665", "move_off_the_site_ang": 0.03, "bader_charge_e": 0.13, "segregation_on_the_coarser_mesh_eV": -0.056}}, {"height_ang": -9.52, "segregation_energy_eV": {"r2SCAN": -0.005}, "r2SCAN": {"without_the_guest": {"neighbours_ang": "12 Cu at 2.529", "bader_charge_e": 0.0}, "neighbours_ang": "2 Cu at 2.640, 8 Cu at 2.649, 2 Cu at 2.671", "move_off_the_site_ang": 0.0, "bader_charge_e": 0.13, "segregation_on_the_coarser_mesh_eV": -0.014}}, {"height_ang": 10.78, "role": "the reference", "stands_at_eV": 0.0, "r2SCAN": {"without_the_guest": {"neighbours_ang": "12 Cu at 2.529", "bader_charge_e": 0.0}, "neighbours_ang": "2 Cu at 2.640, 8 Cu at 2.649, 2 Cu at 2.668", "move_off_the_site_ang": 0.0, "bader_charge_e": 0.12}}], "relaxation_volume_at_the_reference_from_the_cell's_pressure_r2SCAN_ang3": 14.1, "clean_fault_r2SCAN": {"energy_mJ_per_m2": 772, "expansion_along_the_normal_ang": 0.07, "volume_for_each_site_ang3": 11.47}, "perfect_crystal_r2SCAN": {"space_group": "Fm-3m (225)", "unstrained_cell_to_which_the_indices_refer": {"a_ang": 3.576, "b_ang": 3.576, "c_ang": 3.576, "alpha": 90.0, "beta": 90.0, "gamma": 90.0}, "bulk_modulus_at_fixed_shape_and_sites_GPa": 162}, "structures_r2SCAN": {"about": "The atoms are those nearest the guest, in Å from it, with z along the fault's normal.", "cell_ang": [[5.057, -7.151, 0.0], [5.057, 7.151, 0.0], [0.0, -1.788, 21.56]], "at_a_height_of_-0.75_ang": ["Pb 0.000 0.000 0.000", "Cu 0.000 -1.916 1.603", "Cu 0.000 1.918 1.601", "Cu 1.330 1.825 -1.389", "Cu -1.330 1.825 -1.389", "Cu -1.331 -1.825 -1.390", "Cu 1.331 -1.825 -1.390", "Cu 2.685 0.001 -0.141", "Cu -2.685 0.001 -0.141", "Cu 0.000 -0.001 -2.700", "Cu 1.267 0.002 2.660", "Cu -1.267 0.002 2.660", "Cu -2.499 -1.787 1.402", "Cu 2.499 -1.787 1.402", "Cu 2.500 1.789 1.402", "Cu -2.500 1.789 1.402", "Cu 0.000 -3.499 -0.139", "Cu 0.000 3.501 -0.141", "Cu 2.550 0.002 -2.617", "Cu -2.550 0.002 -2.617", "Cu 0.000 -1.806 3.973", "Cu 0.000 1.810 3.971", "Cu 2.526 3.577 -0.113", "Cu -2.526 3.577 -0.113", "Cu 0.000 -3.562 -2.631", "Cu 0.000 3.562 -2.632", "Cu 3.820 1.832 -1.295", "Cu -3.820 1.832 -1.295", "Cu 1.269 1.788 -3.891", "Cu -1.269 -1.788 -3.891"], "at_the_reference": ["Pb 0.000 0.000 0.000", "Cu 2.640 0.000 0.000", "Cu -2.640 0.000 0.000", "Cu 1.319 -1.864 1.343", "Cu 1.319 1.864 -1.343", "Cu -1.319 -1.864 1.343", "Cu -1.319 1.864 -1.343", "Cu 1.319 -1.865 -1.343", "Cu 1.319 1.865 1.343", "Cu -1.319 -1.865 -1.343", "Cu -1.319 1.865 1.343", "Cu 0.000 -0.001 -2.668", "Cu 0.000 0.001 2.668", "Cu 0.000 3.566 -0.001", "Cu 0.000 -3.566 0.001", "Cu 2.537 0.001 -2.554", "Cu 2.537 -0.001 2.554", "Cu -2.537 0.001 -2.554", "Cu -2.537 -0.001 2.554", "Cu -2.528 -3.576 0.000", "Cu -2.528 3.576 0.000", "Cu 3.808 -1.808 1.279", "Cu 3.808 1.808 -1.279", "Cu -3.808 -1.808 1.279", "Cu -3.808 1.808 -1.279", "Cu 0.000 -3.583 2.575", "Cu 0.000 3.583 -2.575", "Cu 0.000 3.585 2.573", "Cu 0.000 -3.585 -2.573", "Cu 1.266 -1.792 3.851"]}, "run_times": ["r²SCAN relaxation of the perfect crystal, in the DFT code (1 atoms): 12 s on 8 vCPUs (AMD EPYC).", "r²SCAN single points of the perfect crystal, in the DFT code (17 atoms): 338 s on 8 vCPUs (AMD EPYC).", "r²SCAN relaxations and single points along a slip, in the DFT code (17 atoms): 1,095 s on 16 vCPUs (AMD EPYC).", "a search of a guest's sites and forms on the learned potential PET-MAD (136 atoms): 62 s on 16 vCPUs (AMD EPYC).", "r²SCAN runs of the wide cell without a guest, in the DFT code, 2 runs (136 atoms): 267 to 1,100 s each on 16 vCPUs (AMD EPYC 9755, Intel Xeon).", "r²SCAN relaxation and single point of a guest at one site, in the DFT code, 5 runs (136 atoms): 905 to 2,040 s each on 16 vCPUs (AMD EPYC, Intel Xeon, Intel Xeon 6975P-C).", "PBEsol search for the perfect crystal's volume, in the DFT code (1 atoms): 4 s on 8 vCPUs (AMD EPYC).", "PBEsol single points on r²SCAN's structures, in the DFT code, 3 runs (136 atoms): 438 to 999 s each on 16 vCPUs (AMD EPYC, AMD EPYC 9755).", "RPBE search for the perfect crystal's volume, in the DFT code (1 atoms): 6 s on 8 vCPUs (AMD EPYC).", "RPBE single points on r²SCAN's structures, in the DFT code, 3 runs (136 atoms): 483 to 864 s each on 16 vCPUs (AMD EPYC, AMD EPYC 9755, Intel Xeon)."]}